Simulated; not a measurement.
{"property": "how strain changes a point defect's energies", "host": "monoclinic ZrO2", "formula": "ZrO2", "defect": "F on a site of O paired with Si on a site of Zr", "symbol": "F_O–Si_Zr", "method": "Plane-wave PAW DFT, in a supercell of 144 sites with one k-point away from Γ, Gaussian smearing of 0.01 eV and no symmetry, at 0 K and without vibrations, dispersion or spin–orbit coupling. Each charge starts from its own lowest site, structure and spin, which a search of many sites, rebonded shapes and random moves had found in r²SCAN and HSE06, without strain and with an older build. HSE06 relaxed the atoms to 0.005 eV/Å without strain, and to 0.01 at each strain of the series. DD-r²SCAN and r²SCAN each moved the atoms again, without strain. Each method has its own lattice and elastic constants, and its cutoff's middle is 510 eV in HSE06, 570 eV in DD-r²SCAN and 570 eV in r²SCAN. DD-r²SCAN is a dielectric-dependent global hybrid on r²SCAN, whose 20.6% of exact exchange is the inverse of r²SCAN's optical permittivity. Each relaxed cell was searched for lower electronic states. A strained one starts from the unstrained structure and magnetic order, so another form may come lower under strain. Dipoles come from the stress less the perfect supercell's, averaged over the defect's own symmetry. Charged formation energies have Kumagai and Oba's correction, with r²SCAN's static permittivity and its slope in the strain. Their dipoles take the band edge's own slope, in place of the program's estimated offset.", "known_error": "Against measurements, and as a share of their mean size, HSE06 missed the volumes of 12 dopants in Si, Ge, GaAs and diamond by 20% on average, the pressure shifts of 16 levels in Si, Ge, GaAs and InP by 19%, and the traceless dipoles of 6 defects in Si and diamond by 26%, with every clear sign right. Most of those levels' shifts are largely the band's own. No other host was checked, and so no oxide or nitride.", "definitions": "Strain and stress are positive in tension. The conventional cell's a lies along x and its b in the plane of x and y, and tensors are listed as xx, yy, zz, yz, xz and xy. The elastic dipole is minus the formation energy's slope in the strain, with the atoms' chemical potentials fixed. The relaxation volume is that energy's slope in the pressure, where 1 Å³ is 6.24 meV/GPa. It's the crystal's change of volume at a fixed number of sites. An atom's listed neighbours are only its nearest, and may leave out bonds that are over about a tenth longer. A charged defect's values depend on where its electrons go, and have the Fermi level tied to the valence band's top unless they name the conduction band. Where a strain splits either edge, dipoles and slopes take its mean, while the series takes the highest valence state and the lowest conduction one. Under biaxial strain the crystal is a film on the named plane with a free face, and under uniaxial stress a bar along the named direction with free sides, both by linear elasticity. The values hold only for the printed form and its copies under the host's symmetry. Any form on an unlike site or along an unlike bond wasn't strained, though it can lie close in energy and have slopes of the other sign.", "notes": [], "host_crystal": {"space_group": "P2_1/c", "a_b_c_Å": {"HSE06": [5.15, 5.197, 5.323], "DD-r²SCAN": [5.135, 5.199, 5.305], "r²SCAN": [5.153, 5.225, 5.33]}, "β_in_HSE06_degrees": 99.6, "volume_per_atom_Å3": {"HSE06": 11.71, "DD-r²SCAN": 11.65, "r²SCAN": 11.8}, "bulk_modulus_GPa": {"HSE06": 203, "DD-r²SCAN": 185, "r²SCAN": 176}, "elastic_constants_in_HSE06_GPa": {"C11": 344, "C12": 177, "C13": 107, "C15": 45, "C22": 393, "C23": 170, "C25": -6, "C33": 293, "C35": 1, "C44": 87, "C46": -10, "C55": 92, "C66": 130}, "band_gap_eV": {"HSE06": 5.3, "DD-r²SCAN": 6.02, "r²SCAN": 4.15}, "gap_under_pressure_meV_per_GPa": {"HSE06": -3.6, "DD-r²SCAN": 1.9, "r²SCAN": 0.8}, "dipole_to_add_per_unit_charge_for_the_conduction_band_in_HSE06_eV": [0.1, 3.7, -3.5, 0.0, -2.1, 0.0]}, "states": [{"charge": 1, "net_spin_μB": 0, "structure_in_HSE06": {"point_group_within_0.1_Å": "1", "in_words": "One Si has 5 O at 1.71 to 1.83 Å, and lies 0.63 Å from a site of Zr, which in the perfect crystal has 7 neighbours at a mean 2.15 Å. One F has 2 Zr at 2.13 to 2.23 Å and 1 O at 2.55 Å, and lies on a site of O, which in the perfect crystal has 3 neighbours at a mean 2.08 Å. The host's other largest moves are O by 0.51 Å, O by 0.39 Å and O by 0.36 Å.", "nearest_atoms_Å": ["F 0.64 0.97 -0.58", "Si -0.65 -0.94 0.61", "O -1.57 -2.09 1.48", "O 0.93 -1.65 0.49", "O -1.25 -1.65 -0.90", "O 0.12 -0.01 1.94", "O -1.93 0.33 0.90", "Zr 2.42 2.11 -0.27", "Zr -0.13 1.67 -2.56", "O 1.59 2.77 -2.12", "O -1.76 0.77 -1.75"]}, "Bader_charges_and_volumes_in_HSE06": "Si +3.28 e and 3.1 Å³; F -0.81 e and 12.8 Å³; the perfect host's O -1.36 e and 12.7 Å³; the perfect host's Zr +2.73 e and 9.8 Å³", "elastic_dipole_eV": {"HSE06": [-9.6, -7.9, 3.2, -6.2, -0.6, 0.5], "DD-r²SCAN": [-10.4, -9.1, 2.2, -6.4, -0.6, 0.6], "r²SCAN": [-9.4, -8.2, 2.2, -6.0, -0.6, 0.5]}, "relaxation_volume_Å3": {"HSE06": -2.6, "DD-r²SCAN": -2.7, "r²SCAN": -2.5}, "relaxation_volume_with_the_Fermi_level_at_the_conduction_band_Å3": {"HSE06": -3.2, "DD-r²SCAN": -2.4, "r²SCAN": -2.4}, "slopes_of_the_formation_energy": {"meV_per_%_of_biaxial_strain": {"(0 0 1)": {"HSE06": 202, "DD-r²SCAN": 215, "r²SCAN": 196}}, "meV_per_%_of_strain_under_uniaxial_stress": {"[1 0 0]": {"HSE06": 66, "DD-r²SCAN": 61, "r²SCAN": 57}}}}, {"charge": -1, "net_spin_μB": 0, "structure_in_HSE06": {"point_group_within_0.1_Å": "1", "in_words": "One Si has 3 O at 1.75 to 1.79 Å, and lies 0.53 Å from a site of Zr, which in the perfect crystal has 7 neighbours at a mean 2.15 Å. One F has 3 Zr at 2.18 to 2.28 Å and 3 O at 2.42 to 2.56 Å, and lies 0.20 Å from a site of O, which in the perfect crystal has 4 neighbours at a mean 2.21 Å. The host's other largest moves are O by 0.33 Å.", "nearest_atoms_Å": ["Si -0.60 0.88 -0.83", "F 0.61 -0.89 0.83", "O -1.34 2.23 0.00", "O -2.00 -0.20 -0.97", "O -0.93 1.48 -2.49", "Zr -0.58 -2.34 1.96", "Zr 2.18 -1.85 -0.34", "Zr 1.73 0.37 2.37", "O 2.91 -1.12 1.56", "O 0.13 -0.81 3.31", "O 1.00 -3.42 0.95", "O 1.68 2.01 -1.89"]}, "Bader_charges_and_volumes_in_HSE06": "Si +1.87 e and 11.1 Å³; F -0.83 e and 11.2 Å³", "elastic_dipole_eV": {"HSE06": [13.3, 4.9, 8.1, -0.1, 0.5, 0.0], "DD-r²SCAN": [14.6, 5.0, 9.9, 0.0, 0.5, -0.1], "r²SCAN": [13.3, 4.2, 9.1, 0.0, 0.4, 0.0]}, "relaxation_volume_Å3": {"HSE06": 7.7, "DD-r²SCAN": 10.2, "r²SCAN": 9.8}, "relaxation_volume_with_the_Fermi_level_at_the_conduction_band_Å3": {"HSE06": 8.2, "DD-r²SCAN": 9.9, "r²SCAN": 9.6}, "slopes_of_the_formation_energy": {"meV_per_%_of_biaxial_strain": {"(0 0 1)": {"HSE06": -103, "DD-r²SCAN": -94, "r²SCAN": -82}}, "meV_per_%_of_strain_under_uniaxial_stress": {"[1 0 0]": {"HSE06": -100, "DD-r²SCAN": -119, "r²SCAN": -109}}}}], "levels": [{"transition": "(+1/-1)", "notes": ["These charges' lowest forms are different centres, on unlike sites, along unlike axes or with their parts exchanged. So this level and its shifts hold only if the defect can move from one to the other."], "above_the_valence_band_eV": {"HSE06": 4.75, "DD-r²SCAN": 5.23, "r²SCAN": 3.97}, "growth_of_its_distance_from_the_valence_band_meV_per_GPa": {"HSE06": 32, "DD-r²SCAN": 40, "r²SCAN": 38}, "growth_of_its_distance_from_the_conduction_band_meV_per_GPa": {"HSE06": -36, "DD-r²SCAN": -38, "r²SCAN": -38}}], "agreement_of_the_methods": "Each of the defect's volumes and slopes has 3 methods. Of the 10 that aren't close to zero, they agree on every sign, and their range is a median 16% of the largest size. They agree on the order of the charges' volumes.", "series_in_HSE06": {"hydrostatic_pressure": {"volume_change_%": [-1.5, 0.0, 1.5], "pressure_GPa": [2.91, 0.0, -3.05], "band_gap_eV": [5.294, 5.296, 5.311], "charge_+1": {"change_in_formation_energy_meV": [-56, 0, 34], "the_same_at_the_conduction_band_meV": [-58, 0, 49], "mean_distance_from_Si_to_its_5_nearest_O_Å": [1.765, 1.767, 1.769], "mean_distance_from_F_to_its_2_nearest_Zr_Å": [2.185, 2.181, 2.178]}, "charge_-1": {"change_in_formation_energy_meV": [155, 0, -140], "mean_distance_from_Si_to_its_3_nearest_O_Å": [1.769, 1.771, 1.773], "mean_distance_from_F_to_its_3_nearest_Zr_Å": [2.207, 2.22, 2.233]}, "(+1/-1)_between_different_centres_above_the_valence_band_eV": [4.853, 4.747, 4.661]}, "biaxial_strain_on_(0 0 1)": {"strain_%": [-2.0, -1.0, 0.0, 1.0, 2.0], "stress_GPa": [-8.19, -4.09, 0.0, 3.97, 7.74], "volume_change_per_unit_strain": 1.05, "band_gap_eV": [5.553, 5.396, 5.296, 5.226, 5.17], "rise_of_the_valence_top_beyond_its_mean_slope_meV": [-42, -12, 0, -10, -36], "charge_+1": {"change_in_formation_energy_meV": [-544, -240, 0, 168, 271], "the_same_at_the_conduction_band_meV": [-287, -140, 0, 98, 145], "mean_distance_from_Si_to_its_5_nearest_O_Å": [1.757, 1.762, 1.767, 1.771, 1.775], "mean_distance_from_F_to_its_2_nearest_Zr_Å": [2.208, 2.193, 2.181, 2.171, 2.164]}, "charge_-1": {"change_in_formation_energy_meV": [120, 88, 0, -115, -255], "mean_distance_from_Si_to_its_3_nearest_O_Å": [1.75, 1.764, 1.771, 1.775, 1.777], "mean_distance_from_F_to_its_3_nearest_Zr_Å": [2.229, 2.219, 2.22, 2.225, 2.229]}, "(+1/-1)_between_different_centres_above_the_valence_band_eV": [5.08, 4.912, 4.747, 4.606, 4.484]}, "uniaxial_stress_along_[1 0 0]": {"strain_%": [-1.0, 0.0, 1.0], "stress_GPa": [-2.3, 0.0, 2.43], "volume_change_per_unit_strain": 0.47, "band_gap_eV": [5.296, 5.296, 5.285], "charge_+1": {"change_in_formation_energy_meV": [-64, 0, 64], "the_same_at_the_conduction_band_meV": [-64, 0, 52], "mean_distance_from_Si_to_its_5_nearest_O_Å": [1.766, 1.767, 1.768], "mean_distance_from_F_to_its_2_nearest_Zr_Å": [2.184, 2.181, 2.177]}, "charge_-1": {"change_in_formation_energy_meV": [96, 0, -102], "mean_distance_from_Si_to_its_3_nearest_O_Å": [1.772, 1.771, 1.769], "mean_distance_from_F_to_its_3_nearest_Zr_Å": [2.218, 2.22, 2.223]}, "(+1/-1)_between_different_centres_above_the_valence_band_eV": [4.827, 4.747, 4.665]}}, "run_times": ["HSE06 relaxation and search for lower states of the perfect supercell, in the DFT code (144 atoms): 37 s on one H200.", "HSE06 relaxation and search for lower states, in the DFT code, 2 runs (144 atoms): 33 to 37 s each on one H100.", "HSE06 relaxations and searches for lower states under strain of the perfect supercell, in the DFT code, 2 runs (144 atoms): 54 to 107 s each on one H100.", "HSE06 relaxations and searches for lower states under strain of the perfect supercell, in the DFT code (144 atoms): 51 s on one H200.", "HSE06 relaxations and searches for lower states under strain, in the DFT code, 2 runs (144 atoms): 226 to 303 s each on one H100.", "DD-r²SCAN relaxation and search for lower states of the perfect supercell, in the DFT code (144 atoms): 49 s on one H200.", "DD-r²SCAN relaxation and search for lower states, in the DFT code, 2 runs (144 atoms): 44 to 55 s each on one H100.", "r²SCAN relaxation and search for lower states of the perfect supercell, in the DFT code (144 atoms): 147 s on 8 vCPUs (AMD EPYC).", "r²SCAN relaxation and search for lower states, in the DFT code, 2 runs (144 atoms): 277 to 382 s each on 8 vCPUs (Intel Xeon)."]}